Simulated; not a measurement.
{"formula": "SrLaCuGe3", "space_group": "Fmmm", "property": "orbital make-up of the electronic states", "method": {"name": "r²SCAN, with Löwdin's projections of the states", "program": "our DFT code", "known_error": "In our tests on 61 crystals, our DFT code and VASP agreed within 0.05 eV on a centre and 1 point on a share nine times in ten, but another choice of orbitals often changes a share by 10 to 60% of itself, and typically moves a centre by 0.1 eV, or by 0.3 for an early metal's d and 0.7 for a metal's p."}, "notes": ["Our DFT code projects the states on free atoms' orbitals, made orthogonal by Löwdin's method, and our own script averages over energy, so counts and shares are approximate.", "A shell's centre is the mean energy of the middle 80% of its filled states, over all its element's atoms, and its marks are the means around their 10% and 90% points. Its count includes its share of the bonds, so a formally empty shell has one too.", "Energies are from the Fermi level, and states are counted down to −12 eV, or −17 for La 5d, Ge 4s and Ge 4p. A shell may have gaps between its marks, so its centre is a mean and needn't be a level. Weight in a distant band can pull a mark far out, and the centre too.", "Densities of states are of both spins, and are converged to about 5%, except beside narrow peaks and in dips. Those at the Fermi level are averaged over about 0.1 eV, so beside a steep edge they take in its tail.", "The rest of the states lies in shells that aren't named, such as most elements' outer s, or in no orbital, as between the atoms. Most metals' empty p shells aren't projected on, so their neighbours' counts and shares take in part of that weight.", "The empty d shell of Sr is projected on for the shares, and not for the counts.", "The d shells of Sr and La are wide enough to take in part of the neighbours' states, so their weight in the filled states and at the Fermi level can be too high.", "The f shell of La is empty in the free atom, so its count is mixed in from other states, and its weight in the filled states and at the Fermi level depends much on the projection."], "structure": {"cell": {"a": 8.426, "b": 9.006, "c": 14.618}, "sites": [["Sr", "8f", 0.25, 0.25, 0.25], ["La", "8h", 0, 0.2408, 0], ["Cu", "8i", 0, 0, 0.3323], ["Ge", "8i", 0, 0, 0.1689], ["Ge", "16n", 0.2392, 0, 0.4156]], "relaxed_in": "r²SCAN", "starting_structure": "a guess, made by putting other elements into another crystal's structure, and relaxing or resizing it with learned potentials"}, "values": {"filled_shells": {"La 5d": {"electrons_per_atom": 2.2, "centre_eV": -2.34, "lower_mark_eV": -8.1, "upper_mark_eV": -0.3}, "La 4f": {"electrons_per_atom": 0.2, "centre_eV": -1.82, "lower_mark_eV": -5.7, "upper_mark_eV": -0.2}, "Cu 3d": {"electrons_per_atom": 9.7, "centre_eV": -3.53, "lower_mark_eV": -4.2, "upper_mark_eV": -2.6}, "Ge 4s": {"electrons_per_atom": 1.4, "centre_eV": -8.97, "lower_mark_eV": -11.0, "upper_mark_eV": -4.4}, "Ge 4p": {"electrons_per_atom": 3.1, "centre_eV": -2.94, "lower_mark_eV": -6.7, "upper_mark_eV": -1.0}}, "states_at_the_fermi_level_per_eV_per_atom": 0.44, "mean_states_per_eV_per_atom_in_ranges_from_the_fermi_level": {"−1.5 to 0 eV": 0.38, "−0.3 to 0 eV": 0.35, "0 to 0.3 eV": 0.42, "0 to 1.5 eV": 0.48}, "shares_at_the_fermi_level_percent": {"La 5d": 33, "Ge 4p": 27, "Sr 4d": 24, "La 4f": 4, "Cu 3d": 4, "Ge 4s": 2, "the rest": 7}, "states_at_the_fermi_level_per_eV_per_atom_of_its_element": {"Sr 4d": 0.63, "La 5d": 0.87, "La 4f": 0.11, "Cu 3d": 0.094, "Ge 4s": 0.015, "Ge 4p": 0.24}}, "ground_state": {"method": "r²SCAN", "program": "our DFT code", "energy_above_hull_meV_per_atom": 12, "magnetic_order": "none"}, "notes_on_the_results": {"notes": ["Within 1.5 eV of the Fermi level the density of states, per eV and atom and averaged over about 0.1 eV, is highest (0.87) at the upper end of that range. Within 1.5 eV of the Fermi level it is lowest (0.19) at −0.70 eV."]}, "run_times": {"this_property": ["Our DFT code, r²SCAN single point with density of states, 2 runs (12 atoms, 6×6×6 k-mesh, 12×12×12 k-mesh for the density of states): 51 to 52 s each on 16 vCPUs (AMD EPYC).", "Of these, the runs added for the analysis of the shells (methods run: r²SCAN) used 14 vCPU-minutes.", "Of these, the runs added for the analysis of the Fermi level (methods run: r²SCAN) used 14 vCPU-minutes.", "A calculation may also rest on runs that weren't added for it."]}}